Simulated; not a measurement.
{"material": "Pnma LaYO₃(001) on F-43m AlSb(110)", "family": "junctions of semiconductors and insulators", "design": {"substrate": "AlSb", "film": "LaYO3", "fit": 1}, "method": "One abrupt interface between two stoichiometric slabs in vacuum, at 0 K, with the film strained to the substrate. Indices are on the axes of each space group's standard setting. Each crystal was relaxed beforehand in r²SCAN+rVV10 in VASP. The learned potential PET-MAD ranked its faces and endings, and with D3 chose the arrangement, and but for magnetic metals and some other magnets set the film's thinning and inner displacements and each slab's far face, which DFT holds as they are. r²SCAN+rVV10 in our DFT code (PAW, 480 eV, dipole correction) relaxed up to 6 Å on each side of the interface, and the same atoms of each slab alone, for up to three pairs of endings. The values are those of the pair with the highest work of separation less the cost of its two cuts, which is the potential's less what the bare slabs gain in DFT. Band edges are those of the unstrained bulk crystals in HSE06, plus any spin–orbit shift from r²SCAN in VASP, lined up by the atoms' potentials in each slab's middle, and followed to the interface along any field there.", "check_against_measurements": {"summary": "The valence offsets were compared with published measurements on 103 pairs, whatever face was measured, and the conduction offsets on 40, many of them derived from measured gaps. They were 0.91 and 0.93 eV off (root mean square). Half of the valence offsets were within 0.38 eV, but 19 missed by over 1 eV, and the worst by 3.9 eV. Sorted afterwards, those with a face that is said to be made neutral by a partly filled plane, or with a warning of a field, did no better than predicting no change, and those with a gap of over 6 eV were about 1.2 eV off. The work and the dipole are unchecked. About a fifth of the library was added after this comparison: most of its magnets, ordered alloys and semimetals, every crystal of over 24 atoms, and those with Pr, Nd or a noble gas.", "properties": {"valence offset": {"bar": "missed, with a mean error in a change of 0.92 eV, against a bar of 0.35 and 1.76 for predicting no change", "least_change_taken_as_resolved": "0.95 eV"}, "conduction offset": {"bar": "missed, with a mean error in a change of 0.70 eV, against a bar of 0.35 and 1.42 for predicting no change", "least_change_taken_as_resolved": "0.95 eV"}}}, "known_limit": "Our DFT code often warns that a k-mesh, which is shifted off Γ, lacks the crystal's symmetry. For 107 bulk crystals with that warning, the HSE06 gaps were within 0.1 eV of VASP's. Its effect on the slabs is untested.", "warnings": ["Nothing tests how far the two crystals would react in time, or whether this interface could be grown. Other faces, endings or oxygen contents can give very different values."], "caution": "Some of these results are doubtful; see the notes after them.", "substrate": {"formula": "AlSb", "space_group": "F-43m", "lattice_lengths_A": [6.165, 6.165, 6.165], "face": "(110)", "cells_in_the_ending": 1, "outer_planes_before_relaxing": "AlSb, AlSb at 2.2 Å", "on_the_relaxed_bare_face": "each element's outermost atom lies at a depth of 0.0 Å for Sb and 0.8 Å for Al", "hse06_gap_eV": 1.55, "r2scan_rvv10_gap_without_spin_orbit_coupling_eV": 1.45, "spin_orbit_coupling_included": true, "bare_ionisation_energy_eV": 5.07, "bare_electron_affinity_eV": 3.51}, "film": {"formula": "LaYO3", "space_group": "Pnma", "lattice_lengths_A": [6.075, 8.487, 5.868], "face": "(001)", "cells_in_the_ending": 1, "outer_planes_before_relaxing": "O₂, O at 0.4 Å, La₂Y₂ at 1.1 Å, O at 1.9 Å", "on_the_relaxed_bare_face": "each element's outermost atom lies at a depth of 0.0 Å for O, 0.6 Å for La and 0.9 Å for Y", "note": "The lattice lengths are the unstrained crystal's, and the bare levels the strained film's.", "hse06_gap_eV": 6.36, "r2scan_rvv10_gap_without_spin_orbit_coupling_eV": 4.99, "spin_orbit_coupling_included": true, "bare_ionisation_energy_eV": 5.73, "bare_electron_affinity_eV": -0.62}, "fit": "1 cell of LaYO₃(001) on 2 of AlSb(110), with [100] along [001], in 53.8 Å² and 114 atoms; the film is strained by +2.7% and +1.5% in the plane and −1.8% along its normal", "values": {"valence_offset_eV": -2.9, "conduction_offset_eV": 1.9, "work_of_separation_J_per_m2": 1.82, "shortest_distance_across_A": 1.79, "interface_dipole_eV": -2.24, "alignment": "straddling (type I), with the lower conduction edge in AlSb and the higher valence edge in AlSb"}, "standard_errors": {}, "definitions": {"valence_offset_eV": "The film's valence edge less the substrate's.", "conduction_offset_eV": "The film's conduction edge less the substrate's.", "work_of_separation_J_per_m2": "The energy to part the interface into two relaxed slabs, with the film still strained.", "shortest_distance_across_A": "The shortest distance between an atom of the substrate and one of the film.", "interface_dipole_eV": "How far joining raises the film's levels against the substrate's, from where a common vacuum level puts them."}, "search": ["the learned potential PET-MAD, with D3's dispersion, relaxed 32 placings, and has a work of separation of 1.84 J/m² for this one", "AlSb ends, before relaxing and in one cell of its face, in AlSb, AlSb at 2.2 Å", "LaYO₃ ends, before relaxing and in one cell of its face, in O₂, O at 0.4 Å, La₂Y₂ at 1.1 Å, O at 1.9 Å"], "other_endings": [], "bonding": "shortest distance across 1.79 Å (O–Al, the film's atom first); contacts within 1.17 times their covalent radii and 0.7 Å of both atoms' shortest: O–Al 3.7 per nm² at 1.79 Å, La–Sb 3.7 per nm² at 3.48–3.63 Å, Y–Sb 7.4 per nm² at 3.51–3.63 Å", "structure": {"cell_A": [[0.0, 6.165, 0.0], [-8.719, 0.0, 0.0], [0.0, 0.0, 56.0]], "symbols": "Al Sb Al Sb Al Sb Al Sb Al Sb Al Sb Al Sb Al Sb Al Sb Al Sb Al Sb Al Sb Al Sb Al Sb Al Sb Al Sb Al Sb Al Sb Al Sb Al Sb Al Sb Al Sb O O O La Y Y La O O O O O O La Y Y La O O O O O O La Y Y La O O O O O O La Y Y La O O O O O O La Y Y La O O O O O O La Y Y La O O O O O O La Y Y La O O O", "substrate_atoms": 44, "positions_from_the_learned_potential_A": [[-4.37, 0.49, 7.44], [-2.18, 1.73, 6.63], [-2.18, 3.06, 8.96], [-4.36, 4.61, 9.1], [-4.36, 0.02, 11.26], [-2.18, 1.57, 11.21], [-2.18, 3.08, 13.42], [-4.36, 4.62, 13.42], [-4.36, 0.0, 15.6], [-2.18, 1.54, 15.6], [-2.18, 3.08, 17.78], [-4.36, 4.62, 17.78], [-4.36, 0.0, 19.96], [-2.18, 1.54, 19.96], [-2.18, 3.08, 22.14], [-4.36, 4.62, 22.14], [-4.35, 6.16, 24.32], [-2.18, 1.54, 24.31], [-2.19, 3.0, 26.53], [-4.35, 4.59, 26.48], [-4.5, 6.16, 28.62], [-2.18, 1.58, 28.78], [-0.01, 0.49, 7.44], [-6.54, 1.73, 6.63], [-6.54, 3.06, 8.96], [-8.72, 4.61, 9.1], [-0.0, 0.02, 11.26], [-6.54, 1.57, 11.21], [-6.54, 3.08, 13.42], [-8.72, 4.62, 13.42], [0.0, 0.0, 15.6], [-6.54, 1.54, 15.6], [-6.54, 3.08, 17.78], [0.0, 4.62, 17.78], [-8.72, 0.0, 19.96], [-6.54, 1.54, 19.96], [-6.54, 3.08, 22.14], [-8.72, 4.62, 22.14], [-0.02, 6.16, 24.32], [-6.54, 1.51, 24.28], [-6.54, 3.09, 26.41], [-0.02, 4.59, 26.48], [-8.58, 6.16, 28.63], [-6.54, 1.77, 28.66], [-0.21, 3.5, 49.37], [-4.15, 3.5, 49.36], [-6.54, 1.85, 48.77], [-2.18, 4.53, 48.71], [-4.37, 1.47, 48.52], [-8.72, 1.47, 48.52], [-6.54, 4.19, 48.82], [-2.18, 0.81, 48.32], [-8.03, 5.6, 47.55], [-5.05, 5.6, 47.54], [-8.47, 2.24, 46.57], [-4.62, 2.23, 46.56], [-2.18, 4.0, 46.51], [-6.55, 0.89, 45.92], [-4.38, 4.34, 45.77], [-8.7, 4.34, 45.77], [-2.18, 1.61, 45.58], [-6.54, 4.66, 45.03], [-0.63, 0.02, 44.64], [-3.7, 6.15, 44.6], [-0.63, 3.1, 43.97], [-3.71, 3.07, 43.99], [-6.54, 1.6, 43.61], [-2.17, 4.63, 42.99], [-4.36, 1.23, 42.86], [-8.72, 1.23, 42.86], [-6.54, 4.0, 42.74], [-2.18, 0.86, 42.11], [-8.09, 5.52, 41.76], [-5.02, 5.56, 41.72], [-8.09, 2.44, 41.09], [-5.01, 2.47, 41.11], [-2.18, 3.94, 40.73], [-6.54, 0.91, 40.1], [-4.36, 4.31, 39.98], [-0.0, 4.31, 39.98], [-2.17, 1.55, 39.85], [-6.54, 4.68, 39.23], [-0.63, 0.02, 38.87], [-3.7, 6.15, 38.84], [-0.63, 3.1, 38.21], [-3.71, 3.07, 38.23], [-6.54, 1.6, 37.85], [-2.17, 4.63, 37.22], [-4.36, 1.23, 37.09], [-8.72, 1.23, 37.1], [-6.54, 4.0, 36.97], [-2.18, 0.86, 36.35], [-8.09, 5.52, 35.99], [-5.02, 5.56, 35.96], [-8.08, 2.58, 35.38], [-5.0, 2.6, 35.39], [-2.18, 4.01, 34.82], [-6.54, 0.95, 34.38], [-4.36, 4.37, 34.18], [-8.72, 4.36, 34.18], [-2.17, 1.48, 34.11], [-6.54, 4.67, 33.36], [-0.12, 0.38, 33.47], [-4.23, 0.39, 33.46], [-0.52, 3.28, 32.18], [-3.85, 3.29, 32.17], [-6.54, 1.72, 32.01], [-2.18, 4.48, 30.97], [-4.35, 1.22, 31.49], [-0.0, 1.22, 31.5], [-6.53, 4.1, 31.21], [-2.18, 0.47, 31.72], [-8.46, 5.42, 30.25], [-4.62, 5.43, 30.25]], "relaxed_positions_A": [[-4.37, 0.49, 7.44], [-2.18, 1.73, 6.63], [-2.18, 3.06, 8.96], [-4.36, 4.61, 9.1], [-4.36, 0.02, 11.26], [-2.18, 1.57, 11.21], [-2.18, 3.08, 13.42], [-4.36, 4.62, 13.42], [-4.36, 0.0, 15.6], [-2.18, 1.54, 15.6], [-2.18, 3.08, 17.78], [-4.36, 4.62, 17.78], [-4.36, 0.0, 19.96], [-2.18, 1.54, 19.96], [-2.18, 3.08, 22.14], [-4.36, 4.62, 22.14], [-4.35, 6.16, 24.32], [-2.18, 1.55, 24.31], [-2.18, 3.01, 26.53], [-4.34, 4.61, 26.49], [-4.48, 6.17, 28.63], [-2.18, 1.58, 28.77], [-0.01, 0.49, 7.44], [-6.54, 1.73, 6.63], [-6.54, 3.06, 8.96], [-8.72, 4.61, 9.1], [-0.0, 0.02, 11.26], [-6.54, 1.57, 11.21], [-6.54, 3.08, 13.42], [-8.72, 4.62, 13.42], [0.0, 0.0, 15.6], [-6.54, 1.54, 15.6], [-6.54, 3.08, 17.78], [0.0, 4.62, 17.78], [-8.72, 0.0, 19.96], [-6.54, 1.54, 19.96], [-6.54, 3.08, 22.14], [-8.72, 4.62, 22.14], [-0.02, 6.16, 24.32], [-6.54, 1.52, 24.29], [-6.54, 3.1, 26.42], [-0.02, 4.61, 26.49], [-8.6, 6.17, 28.63], [-6.54, 1.74, 28.66], [-0.21, 3.5, 49.37], [-4.15, 3.5, 49.37], [-6.54, 1.86, 48.78], [-2.18, 4.54, 48.72], [-4.37, 1.48, 48.52], [-8.72, 1.48, 48.53], [-6.54, 4.19, 48.82], [-2.18, 0.82, 48.33], [-8.03, 5.61, 47.56], [-5.05, 5.61, 47.55], [-8.47, 2.25, 46.58], [-4.62, 2.24, 46.57], [-2.18, 4.0, 46.52], [-6.55, 0.9, 45.93], [-4.38, 4.34, 45.78], [-8.7, 4.35, 45.77], [-2.18, 1.61, 45.59], [-6.54, 4.67, 45.04], [-0.63, 0.03, 44.64], [-3.7, 6.15, 44.61], [-0.63, 3.11, 43.98], [-3.71, 3.07, 44.0], [-6.54, 1.61, 43.62], [-2.18, 4.63, 43.0], [-4.36, 1.23, 42.87], [-8.72, 1.23, 42.87], [-6.54, 4.0, 42.74], [-2.18, 0.86, 42.12], [-8.1, 5.52, 41.76], [-5.02, 5.57, 41.73], [-8.09, 2.44, 41.1], [-5.01, 2.48, 41.12], [-2.18, 3.94, 40.74], [-6.54, 0.92, 40.11], [-4.36, 4.32, 39.99], [-0.0, 4.32, 39.99], [-2.17, 1.55, 39.86], [-6.54, 4.69, 39.24], [-0.63, 0.03, 38.88], [-3.7, 6.15, 38.85], [-0.63, 3.11, 38.22], [-3.71, 3.07, 38.24], [-6.54, 1.61, 37.85], [-2.18, 4.63, 37.23], [-4.36, 1.23, 37.1], [-8.72, 1.23, 37.11], [-6.54, 4.0, 36.98], [-2.18, 0.86, 36.35], [-8.1, 5.52, 36.0], [-5.02, 5.57, 35.97], [-8.09, 2.58, 35.4], [-4.99, 2.6, 35.41], [-2.18, 4.02, 34.84], [-6.54, 0.95, 34.38], [-4.36, 4.37, 34.19], [-8.72, 4.36, 34.2], [-2.17, 1.5, 34.11], [-6.54, 4.66, 33.37], [-0.13, 0.37, 33.48], [-4.22, 0.38, 33.47], [-0.53, 3.26, 32.21], [-3.85, 3.27, 32.2], [-6.54, 1.71, 32.04], [-2.18, 4.46, 30.98], [-4.35, 1.2, 31.51], [-0.0, 1.2, 31.51], [-6.53, 4.09, 31.24], [-2.18, 0.46, 31.73], [-8.47, 5.42, 30.24], [-4.61, 5.42, 30.24]], "largest_force_eV_per_A": 0.021}, "notes_on_the_results": {"warnings": ["The joined cell has rearranged, moving an atom of O in LaYO₃ by 1.2 Å, and another search could end elsewhere."]}, "run_times": ["structure search with the learned potential PET-MAD and D3 (114 atoms): 328 s on 16 vCPUs (AMD EPYC).", "r²SCAN+rVV10 potentials and edges of a bulk crystal in our DFT code, 2 runs (2 to 20 atoms): 8 s each on 16 vCPUs (AMD EPYC).", "HSE06 band edges of a bulk crystal in our DFT code (2 atoms): 15 s on 16 vCPUs (AMD EPYC).", "HSE06 band edges of a bulk crystal in our DFT code (20 atoms): 29 s on 60 vCPUs (AMD EPYC).", "r²SCAN+rVV10 relaxation of a slab in our DFT code, 3 runs (44 to 114 atoms): 29 to 265 s each on 16 vCPUs (AMD EPYC).", "r²SCAN+rVV10 single point of a slab in our DFT code, 3 runs (44 to 114 atoms): 27 to 223 s each on 16 vCPUs (AMD EPYC)."]}